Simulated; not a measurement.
{"series": "Reactions at a model of a fluoride (silica, as SiF(OSiH3)3), at its Si–F: exchange", "what_changes": "the molecule", "about": "These values are gathered from the members' own records, and the series may have further members that aren't given here. A pair of members is compared in the methods that have both. The methods disagree on it if two put it in opposite orders, each by more than any stated margin, and it's otherwise too close to tell if one is within that margin. Signs are counted likewise. A percentage is null where the mean size is within the margin. Agreement between methods doesn't show that they're right.", "quantities": [{"quantity": "the reaction's enthalpy at 298 K, in kJ/mol", "methods_and_checks": ["Single points in def2-TZVPD in PySCF, on ωB97X-D3(BJ) structures (or in a few cases ωB97X-V's) that the learned potential OrbMol-v2 proposed, with harmonic thermal terms. Each is one reaction of free molecules in the gas, which was listed by rule, and the pair may react faster in another way. Against measurements on small molecules, ωB97M-V missed three of our five marks. Its reaction enthalpies are off by 7 kJ/mol on average (8%) in 27 cases with no transition metal, which passed, and by 20 (24%) in 14 with one, which missed. Its 16 rates of abstraction are off threefold on average, which passed. Its 12 other rates are off twentyfold, and their changes between like cases by 106%, which missed. The worst are its only two of transition metals: Ti(NMe2)4 with NH3 is ten million times too slow, for no known reason, and Fe(CO)4 with H2, which changes spin, 20,000 times too fast. Its 20 activation energies are off by 7 kJ/mol (42%), which missed. In that order CCSD(T), which lacks that Ti case, is off by 6%, 16%, elevenfold, eightfold and 21%. Four more cases have no calculated rate. Nearly all the rates are of silanes and germanes, and none is of Mo, W, Ru, Rh or Ir, nor of an exchange between centres, a silylation, an addition to an oxo or a transfer of O. The second reactant is a small molecule that stands for one site of a surface, and its other groups only cap the bonds that would go on into the solid. It's free in the gas, so it lacks the solid's stiffness, crowding and neighbouring sites, and a cap that bends round and binds can set a value or a trend. Each molecule is taken as a monomer, though some dimerise, as many of Al's do. No site's model was checked against a measurement on a surface. So a small difference between two sites may be chance."], "members": [{"member": "Al(CH3)3 + SiF(OSiH3)3 → Al(CH3)2F + Si(CH3)(OSiH3)3", "ωB97M-V": -54.7, "PW6B95-D3(BJ)": -55.6, "PBE0-D3(BJ)": -55.1, "r²SCAN-D4": -53.5}, {"member": "Al(CH3CH(CH3)O)(CH3)2 + SiF(OSiH3)3 → Al(CH3)2F + Si(OSiH3)3(OCH(CH3)2)", "note": "The pair has a bound form at -134 kJ/mol in ωB97M-V, far under both the free reactants and the products. Unless only a cap holds that, the molecule may stay on the site instead, or react in another way. Its own record has other doubts.", "ωB97M-V": -22.4, "PW6B95-D3(BJ)": -21.2, "PBE0-D3(BJ)": -21.6, "r²SCAN-D4": -20.3}, {"member": "Al(CH3CH(CH3)O)(CH3)2 + SiF(OSiH3)3 → Al(CH3CH(CH3)O)(CH3)F + Si(CH3)(OSiH3)3", "note": "Its own record has doubts.", "ωB97M-V": -48.2, "PW6B95-D3(BJ)": -49.9, "PBE0-D3(BJ)": -48.8, "r²SCAN-D4": -47.5}, {"member": "C6H5NH2 + SiF(OSiH3)3 → HF + Si(OSiH3)3(NHC6H5)", "ωB97M-V": 72.9, "PW6B95-D3(BJ)": 73.0, "PBE0-D3(BJ)": 69.0, "r²SCAN-D4": 78.4}, {"member": "CH3C(O)OH + SiF(OSiH3)3 → HF + Si(OSiH3)3(OC(O)(CH3))", "ωB97M-V": 35.4, "PW6B95-D3(BJ)": 36.9, "PBE0-D3(BJ)": 38.5, "r²SCAN-D4": 40.7}, {"member": "CH3CH2OH + SiF(OSiH3)3 → HF + Si(OSiH3)3(OCH2CH3)", "ωB97M-V": 31.3, "PW6B95-D3(BJ)": 33.8, "PBE0-D3(BJ)": 31.1, "r²SCAN-D4": 34.6}, {"member": "CH3CH2SH + SiF(OSiH3)3 → HF + Si(OSiH3)3(SCH2CH3)", "ωB97M-V": 92.0, "PW6B95-D3(BJ)": 89.9, "PBE0-D3(BJ)": 81.1, "r²SCAN-D4": 93.4}, {"member": "CoCp(CO)2 + SiF(OSiH3)3 → CoF(CO)2 + Si(OSiH3)3(cyclo[CHCHCHCHCH]) (Cp is cyclopentadienyl, C5H5) (CoF(CO)2 as a triplet)", "note": "Its own record has doubts.", "ωB97M-V": 206.0, "PW6B95-D3(BJ)": 219.4, "PBE0-D3(BJ)": 211.1, "r²SCAN-D4": 264.7}, {"member": "CoCp2 + SiF(OSiH3)3 → CoCpF + Si(OSiH3)3(cyclo[CHCHCHCHCH]) (Cp is cyclopentadienyl, C5H5) (CoCpF as a quartet)", "note": "Its own record has doubts.", "ωB97M-V": 170.8, "PW6B95-D3(BJ)": 186.4, "PBE0-D3(BJ)": 168.0, "r²SCAN-D4": 223.7}, {"member": "H2O + SiF(OSiH3)3 → HF + Si(OH)(OSiH3)3", "ωB97M-V": 38.9, "PW6B95-D3(BJ)": 41.1, "PBE0-D3(BJ)": 38.1, "r²SCAN-D4": 40.6}, {"member": "HCl + SiF(OSiH3)3 → HF + SiCl(OSiH3)3", "ωB97M-V": 52.6, "PW6B95-D3(BJ)": 53.3, "PBE0-D3(BJ)": 46.4, "r²SCAN-D4": 54.3}, {"member": "HN(CH3)2 + SiF(OSiH3)3 → HF + Si(OSiH3)3(N(CH3)2)", "ωB97M-V": 77.2, "PW6B95-D3(BJ)": 80.5, "PBE0-D3(BJ)": 73.6, "r²SCAN-D4": 82.9}, {"member": "Hf(CH3)2Cp2 + SiF(OSiH3)3 → Hf(CH3)2CpF + Si(OSiH3)3(cyclo[CHCHCHCHCH]) (Cp is cyclopentadienyl, C5H5)", "note": "Its own record has doubts.", "ωB97M-V": 92.6, "PW6B95-D3(BJ)": 102.1, "PBE0-D3(BJ)": 85.4, "r²SCAN-D4": 83.3}, {"member": "Hf(CH3)2Cp2 + SiF(OSiH3)3 → Hf(CH3)Cp2F + Si(CH3)(OSiH3)3 (Cp is cyclopentadienyl, C5H5)", "ωB97M-V": -72.8, "PW6B95-D3(BJ)": -73.4, "PBE0-D3(BJ)": -74.8, "r²SCAN-D4": -76.6}, {"member": "HfCl4 + SiF(OSiH3)3 → HfCl3F + SiCl(OSiH3)3", "ωB97M-V": 27.2, "PW6B95-D3(BJ)": 32.6, "PBE0-D3(BJ)": 28.2, "r²SCAN-D4": 27.8}, {"member": "HfCpCl3 + SiF(OSiH3)3 → HfCl3F + Si(OSiH3)3(cyclo[CHCHCHCHCH]) (Cp is cyclopentadienyl, C5H5)", "ωB97M-V": 116.4, "PW6B95-D3(BJ)": 124.0, "PBE0-D3(BJ)": 111.8, "r²SCAN-D4": 106.1}, {"member": "HfCpCl3 + SiF(OSiH3)3 → HfCpCl2F + SiCl(OSiH3)3 (Cp is cyclopentadienyl, C5H5)", "ωB97M-V": 33.4, "PW6B95-D3(BJ)": 38.5, "PBE0-D3(BJ)": 34.7, "r²SCAN-D4": 32.4}, {"member": "HfI4 + SiF(OSiH3)3 → HfFI3 + SiI(OSiH3)3", "ωB97M-V": 31.9, "PW6B95-D3(BJ)": 41.1, "PBE0-D3(BJ)": 35.1, "r²SCAN-D4": 33.8}, {"member": "MoCl5 + SiF(OSiH3)3 → MoCl4F + SiCl(OSiH3)3", "ωB97M-V": 33.7, "PW6B95-D3(BJ)": 44.9, "PBE0-D3(BJ)": 39.0, "r²SCAN-D4": 34.0}, {"member": "MoH2Cp2 + SiF(OSiH3)3 → MoH2CpF + Si(OSiH3)3(cyclo[CHCHCHCHCH]) (Cp is cyclopentadienyl, C5H5)", "ωB97M-V": 250.0, "PW6B95-D3(BJ)": 258.1, "PBE0-D3(BJ)": 249.1, "r²SCAN-D4": 239.6}, {"member": "MoH2Cp2 + SiF(OSiH3)3 → MoHCp2F + SiH(OSiH3)3 (Cp is cyclopentadienyl, C5H5)", "ωB97M-V": 141.7, "PW6B95-D3(BJ)": 135.3, "PBE0-D3(BJ)": 141.4, "r²SCAN-D4": 132.1}, {"member": "MoO2Br2 + SiF(OSiH3)3 → MoO2BrF + SiBr(OSiH3)3", "ωB97M-V": 61.0, "PW6B95-D3(BJ)": 69.5, "PBE0-D3(BJ)": 63.6, "r²SCAN-D4": 63.3}, {"member": "MoOCl4 + SiF(OSiH3)3 → MoOCl3F + SiCl(OSiH3)3", "ωB97M-V": 33.5, "PW6B95-D3(BJ)": 43.9, "PBE0-D3(BJ)": 38.7, "r²SCAN-D4": 34.2}, {"member": "NH3 + SiF(OSiH3)3 → HF + Si(NH2)(OSiH3)3", "ωB97M-V": 81.4, "PW6B95-D3(BJ)": 84.6, "PBE0-D3(BJ)": 78.0, "r²SCAN-D4": 86.1}, {"member": "Ru(C2H5)Cp(CO)2 + SiF(OSiH3)3 → Ru(C2H5)F(CO)2 + Si(OSiH3)3(cyclo[CHCHCHCHCH]) (Cp is cyclopentadienyl, C5H5)", "note": "Its own record has doubts.", "ωB97M-V": 278.0, "PW6B95-D3(BJ)": 271.2, "PBE0-D3(BJ)": 264.3, "r²SCAN-D4": 255.3}, {"member": "Ru(C2H5)Cp(CO)2 + SiF(OSiH3)3 → RuCpF(CO)2 + Si(OSiH3)3(CH2CH3) (Cp is cyclopentadienyl, C5H5)", "note": "Its own record has doubts.", "ωB97M-V": 129.7, "PW6B95-D3(BJ)": 131.7, "PBE0-D3(BJ)": 134.7, "r²SCAN-D4": 135.5}, {"member": "Ru(cyclo[CHCHCHCHN])(EtCp) + SiF(OSiH3)3 → Ru(EtCp)F + Si(OSiH3)3(cyclo[NCHCHCHCH]) (EtCp is ethylcyclopentadienyl, C7H9)", "ωB97M-V": 237.4, "PW6B95-D3(BJ)": 240.0, "PBE0-D3(BJ)": 232.3, "r²SCAN-D4": 224.2}, {"member": "Ru(cyclo[CHCHCHCHN])(EtCp) + SiF(OSiH3)3 → Ru(cyclo[CHCHCHCHN])F + Si(OSiH3)3(cyclo[C(CH2CH3)CHCHCHCH]) (EtCp is ethylcyclopentadienyl, C7H9)", "ωB97M-V": 390.9, "PW6B95-D3(BJ)": 398.0, "PBE0-D3(BJ)": 388.7, "r²SCAN-D4": 383.5}, {"member": "RuCp2 + SiF(OSiH3)3 → RuCpF + Si(OSiH3)3(cyclo[CHCHCHCHCH]) (Cp is cyclopentadienyl, C5H5)", "ωB97M-V": 372.8, "PW6B95-D3(BJ)": 376.6, "PBE0-D3(BJ)": 369.4, "r²SCAN-D4": 363.9}, {"member": "Si(CH3)2(N(CH3)2)2 + SiF(OSiH3)3 → SiF(CH3)2(N(CH3)2) + Si(OSiH3)3(N(CH3)2)", "ωB97M-V": -17.0, "PW6B95-D3(BJ)": -16.4, "PBE0-D3(BJ)": -16.0, "r²SCAN-D4": -16.2}, {"member": "Si(CH3)3(N(CH3)2) + SiF(OSiH3)3 → SiF(CH3)3 + Si(OSiH3)3(N(CH3)2)", "ωB97M-V": -19.0, "PW6B95-D3(BJ)": -18.8, "PBE0-D3(BJ)": -18.8, "r²SCAN-D4": -19.3}, {"member": "Si(CH3)3(NHSi(CH3)3) + SiF(OSiH3)3 → SiF(CH3)3 + Si(CH3)3(NHSi(OSiH3)3)", "note": "Its own record has doubts.", "ωB97M-V": -21.8, "PW6B95-D3(BJ)": -21.3, "PBE0-D3(BJ)": -22.2, "r²SCAN-D4": -21.9}, {"member": "Si(CH3)3(OCH3) + SiF(OSiH3)3 → SiF(CH3)3 + Si(OCH3)(OSiH3)3", "ωB97M-V": -12.9, "PW6B95-D3(BJ)": -11.7, "PBE0-D3(BJ)": -12.1, "r²SCAN-D4": -13.3}, {"member": "Si(OCH3)3(CH2CH2CH3) + SiF(OSiH3)3 → SiF(OCH3)2(CH2CH2CH3) + Si(OCH3)(OSiH3)3", "note": "Its own record has doubts.", "ωB97M-V": -9.3, "PW6B95-D3(BJ)": -7.4, "PBE0-D3(BJ)": -9.4, "r²SCAN-D4": -10.5}, {"member": "SiCl(CH3)3 + SiF(OSiH3)3 → SiF(CH3)3 + SiCl(OSiH3)3", "ωB97M-V": 11.5, "PW6B95-D3(BJ)": 13.0, "PBE0-D3(BJ)": 13.0, "r²SCAN-D4": 11.2}, {"member": "SiCl3(CH2CH2CH3) + SiF(OSiH3)3 → SiFCl2(CH2CH2CH3) + SiCl(OSiH3)3", "ωB97M-V": 2.6, "PW6B95-D3(BJ)": 5.1, "PBE0-D3(BJ)": 4.5, "r²SCAN-D4": 1.5}, {"member": "WCl5 + SiF(OSiH3)3 → WCl4F + SiCl(OSiH3)3", "note": "Its own record has doubts.", "ωB97M-V": 26.4, "PW6B95-D3(BJ)": 36.9, "PBE0-D3(BJ)": 31.8, "r²SCAN-D4": 27.7}], "agreement": {"margin": 4.0, "all methods": {"on_each_member's_sign": {"agree": 36, "disagree": 0, "too_close_to_tell": 1}, "on_each_pair's_order": {"agree": 623, "disagree": 7, "too_close_to_tell": 36}}, "PW6B95-D3(BJ) against ωB97M-V": {"on_each_member's_sign": {"agree": 36, "disagree": 0, "too_close_to_tell": 1}, "on_each_pair's_order": {"agree": 633, "disagree": 0, "too_close_to_tell": 33}, "mean_difference": 3.64, "mean_absolute_difference_as_percent_of_the_mean_size": 5.0, "mean_absolute_difference_in_changes_between_members_as_percent_of_their_mean_size": 4.8}, "PBE0-D3(BJ) against ωB97M-V": {"on_each_member's_sign": {"agree": 36, "disagree": 0, "too_close_to_tell": 1}, "on_each_pair's_order": {"agree": 634, "disagree": 0, "too_close_to_tell": 32}, "mean_difference": -0.792, "mean_absolute_difference_as_percent_of_the_mean_size": 3.4, "mean_absolute_difference_in_changes_between_members_as_percent_of_their_mean_size": 3.9}, "r²SCAN-D4 against ωB97M-V": {"on_each_member's_sign": {"agree": 36, "disagree": 0, "too_close_to_tell": 1}, "on_each_pair's_order": {"agree": 635, "disagree": 3, "too_close_to_tell": 28}, "mean_difference": 1.58, "mean_absolute_difference_as_percent_of_the_mean_size": 7.6, "mean_absolute_difference_in_changes_between_members_as_percent_of_their_mean_size": 9.9}}}, {"quantity": "the enthalpy of the fastest path's highest saddle over the free reactants at 298 K, in kJ/mol", "methods_and_checks": ["Single points in def2-TZVPD in PySCF, on ωB97X-D3(BJ) structures (or in a few cases ωB97X-V's) that the learned potential OrbMol-v2 proposed, with harmonic thermal terms. Each is one reaction of free molecules in the gas, which was listed by rule, and the pair may react faster in another way. Against measurements on small molecules, ωB97M-V missed three of our five marks. Its reaction enthalpies are off by 7 kJ/mol on average (8%) in 27 cases with no transition metal, which passed, and by 20 (24%) in 14 with one, which missed. Its 16 rates of abstraction are off threefold on average, which passed. Its 12 other rates are off twentyfold, and their changes between like cases by 106%, which missed. The worst are its only two of transition metals: Ti(NMe2)4 with NH3 is ten million times too slow, for no known reason, and Fe(CO)4 with H2, which changes spin, 20,000 times too fast. Its 20 activation energies are off by 7 kJ/mol (42%), which missed. In that order CCSD(T), which lacks that Ti case, is off by 6%, 16%, elevenfold, eightfold and 21%. Four more cases have no calculated rate. Nearly all the rates are of silanes and germanes, and none is of Mo, W, Ru, Rh or Ir, nor of an exchange between centres, a silylation, an addition to an oxo or a transfer of O. The second reactant is a small molecule that stands for one site of a surface, and its other groups only cap the bonds that would go on into the solid. It's free in the gas, so it lacks the solid's stiffness, crowding and neighbouring sites, and a cap that bends round and binds can set a value or a trend. Each molecule is taken as a monomer, though some dimerise, as many of Al's do. No site's model was checked against a measurement on a surface. So a small difference between two sites may be chance."], "members": [{"member": "Al(CH3)3 + SiF(OSiH3)3 → Al(CH3)2F + Si(CH3)(OSiH3)3", "ωB97M-V": 37.2, "PW6B95-D3(BJ)": 34.8, "PBE0-D3(BJ)": 36.9, "r²SCAN-D4": 33.7}, {"member": "Al(CH3CH(CH3)O)(CH3)2 + SiF(OSiH3)3 → Al(CH3CH(CH3)O)(CH3)F + Si(CH3)(OSiH3)3", "note": "Its own record has doubts.", "ωB97M-V": 40.0, "PW6B95-D3(BJ)": 36.1, "PBE0-D3(BJ)": 39.6, "r²SCAN-D4": 37.3}, {"member": "C6H5NH2 + SiF(OSiH3)3 → HF + Si(OSiH3)3(NHC6H5)", "ωB97M-V": 85.8, "PW6B95-D3(BJ)": 90.2, "PBE0-D3(BJ)": 89.3, "r²SCAN-D4": 91.5}, {"member": "CH3C(O)OH + SiF(OSiH3)3 → HF + Si(OSiH3)3(OC(O)(CH3))", "ωB97M-V": 44.2, "PW6B95-D3(BJ)": 49.0, "PBE0-D3(BJ)": 44.0, "r²SCAN-D4": 36.3}, {"member": "CH3CH2OH + SiF(OSiH3)3 → HF + Si(OSiH3)3(OCH2CH3)", "ωB97M-V": 70.5, "PW6B95-D3(BJ)": 73.3, "PBE0-D3(BJ)": 74.0, "r²SCAN-D4": 67.8}, {"member": "CH3CH2SH + SiF(OSiH3)3 → HF + Si(OSiH3)3(SCH2CH3)", "ωB97M-V": 154.4, "PW6B95-D3(BJ)": 149.3, "PBE0-D3(BJ)": 142.8, "r²SCAN-D4": 140.6}, {"member": "CoCp(CO)2 + SiF(OSiH3)3 → CoF(CO)2 + Si(OSiH3)3(cyclo[CHCHCHCHCH]) (Cp is cyclopentadienyl, C5H5) (CoF(CO)2 as a triplet)", "note": "The highest saddle is also held by another of the model's groups (Co–O 2.10 Å, order 0.28). Unless that is a neighbouring group of the site itself, a surface may not offer it, so the saddle may lie too low. Its own record has other doubts.", "ωB97M-V": 134.4, "PW6B95-D3(BJ)": 147.8, "PBE0-D3(BJ)": 152.5, "r²SCAN-D4": 199.6}, {"member": "CoCp2 + SiF(OSiH3)3 → CoCpF + Si(OSiH3)3(cyclo[CHCHCHCHCH]) (Cp is cyclopentadienyl, C5H5) (CoCpF as a quartet)", "note": "Its own record has doubts.", "ωB97M-V": 127.8, "PW6B95-D3(BJ)": 140.0, "PBE0-D3(BJ)": 128.4, "r²SCAN-D4": 170.6}, {"member": "H2O + SiF(OSiH3)3 → HF + Si(OH)(OSiH3)3", "ωB97M-V": 97.8, "PW6B95-D3(BJ)": 101.1, "PBE0-D3(BJ)": 99.6, "r²SCAN-D4": 92.5}, {"member": "HCl + SiF(OSiH3)3 → HF + SiCl(OSiH3)3", "ωB97M-V": 155.5, "PW6B95-D3(BJ)": 155.6, "PBE0-D3(BJ)": 150.1, "r²SCAN-D4": 148.8}, {"member": "HN(CH3)2 + SiF(OSiH3)3 → HF + Si(OSiH3)3(N(CH3)2)", "ωB97M-V": 51.1, "PW6B95-D3(BJ)": 57.3, "PBE0-D3(BJ)": 51.6, "r²SCAN-D4": 50.1}, {"member": "Hf(CH3)2Cp2 + SiF(OSiH3)3 → Hf(CH3)2CpF + Si(OSiH3)3(cyclo[CHCHCHCHCH]) (Cp is cyclopentadienyl, C5H5)", "note": "Its own record has doubts.", "ωB97M-V": 148.4, "PW6B95-D3(BJ)": 152.3, "PBE0-D3(BJ)": 149.8, "r²SCAN-D4": 145.0}, {"member": "Hf(CH3)2Cp2 + SiF(OSiH3)3 → Hf(CH3)Cp2F + Si(CH3)(OSiH3)3 (Cp is cyclopentadienyl, C5H5)", "ωB97M-V": 73.0, "PW6B95-D3(BJ)": 65.4, "PBE0-D3(BJ)": 79.8, "r²SCAN-D4": 79.5}, {"member": "HfCl4 + SiF(OSiH3)3 → HfCl3F + SiCl(OSiH3)3", "note": "The highest saddle is also held by another of the model's groups (Hf–O 2.28 Å, order 0.33). Unless that is a neighbouring group of the site itself, a surface may not offer it, so the saddle may lie too low.", "ωB97M-V": 31.7, "PW6B95-D3(BJ)": 29.1, "PBE0-D3(BJ)": 42.1, "r²SCAN-D4": 44.1}, {"member": "HfCpCl3 + SiF(OSiH3)3 → HfCl3F + Si(OSiH3)3(cyclo[CHCHCHCHCH]) (Cp is cyclopentadienyl, C5H5)", "ωB97M-V": 163.2, "PW6B95-D3(BJ)": 162.2, "PBE0-D3(BJ)": 163.5, "r²SCAN-D4": 154.4}, {"member": "HfCpCl3 + SiF(OSiH3)3 → HfCpCl2F + SiCl(OSiH3)3 (Cp is cyclopentadienyl, C5H5)", "note": "The highest saddle is also held by another of the model's groups (Hf–O 2.31 Å, order 0.29). Unless that is a neighbouring group of the site itself, a surface may not offer it, so the saddle may lie too low.", "ωB97M-V": 42.9, "PW6B95-D3(BJ)": 35.5, "PBE0-D3(BJ)": 54.6, "r²SCAN-D4": 56.4}, {"member": "HfI4 + SiF(OSiH3)3 → HfFI3 + SiI(OSiH3)3", "note": "The highest saddle is also held by another of the model's groups (Hf–O 2.29 Å, order 0.32). Unless that is a neighbouring group of the site itself, a surface may not offer it, so the saddle may lie too low.", "ωB97M-V": 40.6, "PW6B95-D3(BJ)": 34.1, "PBE0-D3(BJ)": 48.5, "r²SCAN-D4": 60.6}, {"member": "MoCl5 + SiF(OSiH3)3 → MoCl4F + SiCl(OSiH3)3", "ωB97M-V": 73.8, "PW6B95-D3(BJ)": 73.7, "PBE0-D3(BJ)": 79.2, "r²SCAN-D4": 76.4}, {"member": "MoH2Cp2 + SiF(OSiH3)3 → MoH2CpF + Si(OSiH3)3(cyclo[CHCHCHCHCH]) (Cp is cyclopentadienyl, C5H5)", "ωB97M-V": 197.5, "PW6B95-D3(BJ)": 187.7, "PBE0-D3(BJ)": 190.8, "r²SCAN-D4": 180.9}, {"member": "MoH2Cp2 + SiF(OSiH3)3 → MoHCp2F + SiH(OSiH3)3 (Cp is cyclopentadienyl, C5H5)", "ωB97M-V": 173.2, "PW6B95-D3(BJ)": 163.1, "PBE0-D3(BJ)": 174.8, "r²SCAN-D4": 169.5}, {"member": "MoO2Br2 + SiF(OSiH3)3 → MoO2BrF + SiBr(OSiH3)3", "ωB97M-V": 100.1, "PW6B95-D3(BJ)": 96.8, "PBE0-D3(BJ)": 105.3, "r²SCAN-D4": 107.9}, {"member": "MoOCl4 + SiF(OSiH3)3 → MoOCl3F + SiCl(OSiH3)3", "ωB97M-V": 76.0, "PW6B95-D3(BJ)": 77.2, "PBE0-D3(BJ)": 83.4, "r²SCAN-D4": 81.1}, {"member": "NH3 + SiF(OSiH3)3 → HF + Si(NH2)(OSiH3)3", "ωB97M-V": 85.9, "PW6B95-D3(BJ)": 88.2, "PBE0-D3(BJ)": 84.6, "r²SCAN-D4": 83.1}, {"member": "Ru(C2H5)Cp(CO)2 + SiF(OSiH3)3 → Ru(C2H5)F(CO)2 + Si(OSiH3)3(cyclo[CHCHCHCHCH]) (Cp is cyclopentadienyl, C5H5)", "note": "Its own record has doubts.", "ωB97M-V": 202.8, "PW6B95-D3(BJ)": 198.0, "PBE0-D3(BJ)": 199.7, "r²SCAN-D4": 180.3}, {"member": "Ru(C2H5)Cp(CO)2 + SiF(OSiH3)3 → RuCpF(CO)2 + Si(OSiH3)3(CH2CH3) (Cp is cyclopentadienyl, C5H5)", "note": "Its own record has doubts.", "ωB97M-V": 181.8, "PW6B95-D3(BJ)": 184.7, "PBE0-D3(BJ)": 196.0, "r²SCAN-D4": 196.3}, {"member": "Ru(cyclo[CHCHCHCHN])(EtCp) + SiF(OSiH3)3 → Ru(EtCp)F + Si(OSiH3)3(cyclo[NCHCHCHCH]) (EtCp is ethylcyclopentadienyl, C7H9)", "note": "Its path has no saddle, so no barrier was found beyond the reaction's own enthalpy."}, {"member": "Ru(cyclo[CHCHCHCHN])(EtCp) + SiF(OSiH3)3 → Ru(cyclo[CHCHCHCHN])F + Si(OSiH3)3(cyclo[C(CH2CH3)CHCHCHCH]) (EtCp is ethylcyclopentadienyl, C7H9)", "ωB97M-V": 275.6, "PW6B95-D3(BJ)": 271.5, "PBE0-D3(BJ)": 275.8, "r²SCAN-D4": 260.7}, {"member": "RuCp2 + SiF(OSiH3)3 → RuCpF + Si(OSiH3)3(cyclo[CHCHCHCHCH]) (Cp is cyclopentadienyl, C5H5)", "ωB97M-V": 231.6, "PW6B95-D3(BJ)": 232.4, "PBE0-D3(BJ)": 228.9, "r²SCAN-D4": 213.3}, {"member": "Si(CH3)2(N(CH3)2)2 + SiF(OSiH3)3 → SiF(CH3)2(N(CH3)2) + Si(OSiH3)3(N(CH3)2)", "ωB97M-V": 57.9, "PW6B95-D3(BJ)": 58.0, "PBE0-D3(BJ)": 69.1, "r²SCAN-D4": 63.5}, {"member": "Si(CH3)3(N(CH3)2) + SiF(OSiH3)3 → SiF(CH3)3 + Si(OSiH3)3(N(CH3)2)", "ωB97M-V": 64.8, "PW6B95-D3(BJ)": 65.7, "PBE0-D3(BJ)": 75.6, "r²SCAN-D4": 73.2}, {"member": "Si(CH3)3(NHSi(CH3)3) + SiF(OSiH3)3 → SiF(CH3)3 + Si(CH3)3(NHSi(OSiH3)3)", "note": "Its own record has doubts.", "ωB97M-V": 83.2, "PW6B95-D3(BJ)": 77.3, "PBE0-D3(BJ)": 89.6, "r²SCAN-D4": 92.0}, {"member": "Si(CH3)3(OCH3) + SiF(OSiH3)3 → SiF(CH3)3 + Si(OCH3)(OSiH3)3", "ωB97M-V": 81.6, "PW6B95-D3(BJ)": 82.2, "PBE0-D3(BJ)": 92.4, "r²SCAN-D4": 88.7}, {"member": "Si(OCH3)3(CH2CH2CH3) + SiF(OSiH3)3 → SiF(OCH3)2(CH2CH2CH3) + Si(OCH3)(OSiH3)3", "note": "Its own record has doubts.", "ωB97M-V": 50.4, "PW6B95-D3(BJ)": 51.9, "PBE0-D3(BJ)": 62.2, "r²SCAN-D4": 55.6}, {"member": "SiCl(CH3)3 + SiF(OSiH3)3 → SiF(CH3)3 + SiCl(OSiH3)3", "ωB97M-V": 142.1, "PW6B95-D3(BJ)": 142.5, "PBE0-D3(BJ)": 152.7, "r²SCAN-D4": 151.4}, {"member": "SiCl3(CH2CH2CH3) + SiF(OSiH3)3 → SiFCl2(CH2CH2CH3) + SiCl(OSiH3)3", "ωB97M-V": 154.0, "PW6B95-D3(BJ)": 152.7, "PBE0-D3(BJ)": 161.4, "r²SCAN-D4": 161.4}, {"member": "WCl5 + SiF(OSiH3)3 → WCl4F + SiCl(OSiH3)3", "note": "Its own record has doubts.", "ωB97M-V": 62.9, "PW6B95-D3(BJ)": 64.2, "PBE0-D3(BJ)": 70.4, "r²SCAN-D4": 68.9}], "agreement": {"margin": 4.0, "all methods": {"on_each_member's_sign": {"agree": 35, "disagree": 0}, "on_each_pair's_order": {"agree": 514, "disagree": 36, "too_close_to_tell": 45}}, "PW6B95-D3(BJ) against ωB97M-V": {"on_each_member's_sign": {"agree": 35, "disagree": 0}, "on_each_pair's_order": {"agree": 556, "disagree": 1, "too_close_to_tell": 38}, "mean_difference": -0.366, "mean_absolute_difference_as_percent_of_the_mean_size": 3.7, "mean_absolute_difference_in_changes_between_members_as_percent_of_their_mean_size": 8.5}, "PBE0-D3(BJ) against ωB97M-V": {"on_each_member's_sign": {"agree": 35, "disagree": 0}, "on_each_pair's_order": {"agree": 549, "disagree": 6, "too_close_to_tell": 40}, "mean_difference": 4.15, "mean_absolute_difference_as_percent_of_the_mean_size": 5.5, "mean_absolute_difference_in_changes_between_members_as_percent_of_their_mean_size": 10.5}, "r²SCAN-D4 against ωB97M-V": {"on_each_member's_sign": {"agree": 35, "disagree": 0}, "on_each_pair's_order": {"agree": 526, "disagree": 29, "too_close_to_tell": 40}, "mean_difference": 3.41, "mean_absolute_difference_as_percent_of_the_mean_size": 10.2, "mean_absolute_difference_in_changes_between_members_as_percent_of_their_mean_size": 23.4}}}]}